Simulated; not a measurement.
{"series": "Single impacts of Ar at 50 eV on Mo(110), with half a layer of O in threefold hollows (2×1), along the normal", "what_changes": "the aim", "about": "These values are gathered from the members' own records, and the series may have further members that aren't given here. A pair of members is compared in the methods that have both. The methods disagree on it if two put it in opposite orders, each by more than any stated margin, and it's otherwise too close to tell if one is within that margin. Signs are counted likewise. A percentage is null where the mean size is within the margin. Agreement between methods doesn't show that they're right.", "quantities": [{"quantity": "the share of its energy that the projectile takes away, in %", "methods_and_checks": ["Each value is from one trajectory of a neutral atom into a slab at rest, by Born–Oppenheimer dynamics in VASP in the functional that is named. It hasn't been checked against measurements. The periodic cells are small, which can change what leaves and the damage. Such cells were tested against much larger ones with Ar, on a learned potential. Where either cell lost an atom off its top, both lost as many in about 70%. The counts of broken bonds differed by 28% of their mean. Bonds are judged by distance."], "members": [{"member": "a point 0.1 Å from the highest Mo atom", "note": "In r²SCAN: The Ar is reflected, and keeps 14.31 eV (28.6% of its energy). Nothing else leaves within 457 fs. Once relaxed, atoms of the slab that have moved by over 1 Å: 2 O (the deepest began 1.1 Å above the host's top). The furthest move is 2.60 Å. Bonds between its remaining atoms that are broken: 4 Mo–O. New ones: 4 Mo–O (2.03 to 2.06 Å).", "r²SCAN": 28.6}, {"member": "a point 0.1 Å from the highest atom, which is O", "note": "In r²SCAN: The Ar is reflected, and keeps 1.64 eV (3.3% of its energy). Nothing else leaves within 672 fs. Once relaxed, atoms of the slab that have moved by over 1 Å: 2 Mo and 3 O (the deepest began 0.1 Å beneath the host's top), of which 2 took a like atom's place. The furthest move is 5.21 Å. Bonds between its remaining atoms that are broken: 10 Mo–Mo and 8 Mo–O. New ones: 12 Mo–O and 10 Mo–Mo (1.96 to 3.19 Å).", "r²SCAN": 3.3}, {"member": "a point 0.1 Å from the middle of the widest gap between the top atoms", "note": "In r²SCAN: The Ar is reflected, and keeps 7.25 eV (14.5% of its energy). Nothing else leaves within 420 fs. No bond is left broken or new.", "r²SCAN": 14.5}, {"member": "point 1 of an evenly scattered sequence", "note": "In r²SCAN: The Ar is reflected, and keeps 5.36 eV (10.7% of its energy). Nothing else leaves within 700 fs. Once relaxed, atoms of the slab that have moved by over 1 Å: 2 O (the deepest began 1.1 Å above the host's top). The furthest move is 3.24 Å. Bonds between its remaining atoms that are broken: 3 Mo–O. New ones: 3 Mo–O (2.01 to 2.11 Å). Its own record lists a doubt.", "r²SCAN": 10.7, "PBEsol": 7.0, "RPBE": 10.7}, {"member": "point 2 of an evenly scattered sequence", "note": "In r²SCAN: The Ar is reflected, and keeps 7.06 eV (14.1% of its energy). Nothing else leaves within 427 fs. Once relaxed, atoms of the slab that have moved by over 1 Å: 1 O (it began 1.1 Å above the host's top). The furthest move is 1.94 Å. Bonds between its remaining atoms that are broken: 1 Mo–O. New ones: 1 Mo–O (2.01 Å).", "r²SCAN": 14.1}]}, {"quantity": "the projectile's greatest depth beneath the host's highest atom, in Å", "methods_and_checks": ["Each value is from one trajectory of a neutral atom into a slab at rest, by Born–Oppenheimer dynamics in VASP in the functional that is named. It hasn't been checked against measurements."], "members": [{"member": "a point 0.1 Å from the highest Mo atom", "r²SCAN": -1.23}, {"member": "a point 0.1 Å from the highest atom, which is O", "r²SCAN": -1.13}, {"member": "a point 0.1 Å from the middle of the widest gap between the top atoms", "r²SCAN": 0.98}, {"member": "point 1 of an evenly scattered sequence", "note": "Its own record lists a doubt.", "r²SCAN": -0.36, "PBEsol": -0.28, "RPBE": -0.35}, {"member": "point 2 of an evenly scattered sequence", "r²SCAN": -1.08}]}, {"quantity": "the greatest kinetic energy of any of the slab's atoms, in eV", "methods_and_checks": ["Each value is from one trajectory of a neutral atom into a slab at rest, by Born–Oppenheimer dynamics in VASP in the functional that is named. It hasn't been checked against measurements."], "members": [{"member": "a point 0.1 Å from the highest Mo atom", "r²SCAN": 29.49}, {"member": "a point 0.1 Å from the highest atom, which is O", "r²SCAN": 32.95}, {"member": "a point 0.1 Å from the middle of the widest gap between the top atoms", "r²SCAN": 18.74}, {"member": "point 1 of an evenly scattered sequence", "note": "Its own record lists a doubt.", "r²SCAN": 14.72, "PBEsol": 14.35, "RPBE": 14.42}, {"member": "point 2 of an evenly scattered sequence", "r²SCAN": 17.11}]}, {"quantity": "the potential energy at the step with the greatest force on the projectile, in eV", "methods_and_checks": ["Single points in VASP on structures from one r²SCAN trajectory for each member, counted from the slab at rest and the projectile far away. All the methods share those structures, and what an impact leaves is partly chance, so their agreement doesn't make a jump between members a trend. No such energy has been checked against a measurement."], "members": [{"member": "a point 0.1 Å from the highest Mo atom", "r²SCAN": 34.9, "r²SCAN+rVV10": 34.68, "PBEsol": 33.52, "RPBE": 35.48}, {"member": "a point 0.1 Å from the highest atom, which is O", "r²SCAN": 19.9, "r²SCAN+rVV10": 19.68, "PBEsol": 18.93, "RPBE": 20.54}, {"member": "a point 0.1 Å from the middle of the widest gap between the top atoms", "r²SCAN": 29.67, "r²SCAN+rVV10": 29.42, "PBEsol": 27.93, "RPBE": 30.53}, {"member": "point 1 of an evenly scattered sequence", "note": "Its own record lists a doubt.", "r²SCAN": 24.35, "r²SCAN+rVV10": 24.13, "PBEsol": 23.14, "RPBE": 25.04}, {"member": "point 2 of an evenly scattered sequence", "r²SCAN": 32.42, "r²SCAN+rVV10": 32.19, "PBEsol": 30.85, "RPBE": 33.15}], "agreement": {"margin": 0.2, "all methods": {"on_each_member's_sign": {"agree": 5, "disagree": 0}, "on_each_pair's_order": {"agree": 10, "disagree": 0}}, "r²SCAN+rVV10 against r²SCAN": {"on_each_member's_sign": {"agree": 5, "disagree": 0}, "on_each_pair's_order": {"agree": 10, "disagree": 0}, "mean_difference": -0.228, "mean_absolute_difference_as_percent_of_the_mean_size": 0.8, "mean_absolute_difference_in_changes_between_members_as_percent_of_their_mean_size": 0.2}, "PBEsol against r²SCAN": {"on_each_member's_sign": {"agree": 5, "disagree": 0}, "on_each_pair's_order": {"agree": 10, "disagree": 0}, "mean_difference": -1.37, "mean_absolute_difference_as_percent_of_the_mean_size": 4.9, "mean_absolute_difference_in_changes_between_members_as_percent_of_their_mean_size": 5.0}, "RPBE against r²SCAN": {"on_each_member's_sign": {"agree": 5, "disagree": 0}, "on_each_pair's_order": {"agree": 10, "disagree": 0}, "mean_difference": 0.7, "mean_absolute_difference_as_percent_of_the_mean_size": 2.5, "mean_absolute_difference_in_changes_between_members_as_percent_of_their_mean_size": 1.7}}}, {"quantity": "the lasting energy of the relaxed slab and of all that left it, in eV", "methods_and_checks": ["Single points in VASP on structures from one r²SCAN trajectory for each member, counted from the slab at rest and the projectile far away. All the methods share those structures, and what an impact leaves is partly chance, so their agreement doesn't make a jump between members a trend. No such energy has been checked against a measurement. The periodic cells are small, which can change what leaves and the damage. Such cells were tested against much larger ones with Ar, on a learned potential. Where either cell lost an atom off its top, both lost as many in about 70%. The counts of broken bonds differed by 28% of their mean. Bonds are judged by distance."], "members": [{"member": "a point 0.1 Å from the highest Mo atom", "note": "One k-point couples the damage to its periodic images, so each method's value includes +0.19 eV, by which a shifted 2×2 mesh changes r²SCAN's on the same structures.", "r²SCAN": 0.91, "r²SCAN+rVV10": 0.9, "PBEsol": 0.72, "RPBE": 0.81}, {"member": "a point 0.1 Å from the highest atom, which is O", "note": "One k-point couples the damage to its periodic images, so each method's value includes +0.28 eV, by which a shifted 2×2 mesh changes r²SCAN's on the same structures.", "r²SCAN": 4.06, "r²SCAN+rVV10": 4.06, "PBEsol": 3.91, "RPBE": 4.08}, {"member": "a point 0.1 Å from the middle of the widest gap between the top atoms", "note": "No bond is left broken or new."}, {"member": "point 1 of an evenly scattered sequence", "note": "One k-point couples the damage to its periodic images, so each method's value includes +0.15 eV, by which a shifted 2×2 mesh changes r²SCAN's on the same structures. Its own record lists a doubt.", "r²SCAN": 0.29, "r²SCAN+rVV10": 0.29, "PBEsol": 0.27, "RPBE": 0.28}, {"member": "point 2 of an evenly scattered sequence", "note": "One k-point couples the damage to its periodic images, so each method's value includes +0.10 eV, by which a shifted 2×2 mesh changes r²SCAN's on the same structures.", "r²SCAN": 0.58, "r²SCAN+rVV10": 0.58, "PBEsol": 0.5, "RPBE": 0.52}], "agreement": {"margin": 0.3, "all methods": {"on_each_member's_sign": {"agree": 3, "disagree": 0, "too_close_to_tell": 1}, "on_each_pair's_order": {"agree": 4, "disagree": 0, "too_close_to_tell": 2}}, "r²SCAN+rVV10 against r²SCAN": {"on_each_member's_sign": {"agree": 3, "disagree": 0, "too_close_to_tell": 1}, "on_each_pair's_order": {"agree": 5, "disagree": 0, "too_close_to_tell": 1}, "mean_difference": -0.0025, "mean_absolute_difference_as_percent_of_the_mean_size": 0.2, "mean_absolute_difference_in_changes_between_members_as_percent_of_their_mean_size": 0.3}, "PBEsol against r²SCAN": {"on_each_member's_sign": {"agree": 3, "disagree": 0, "too_close_to_tell": 1}, "on_each_pair's_order": {"agree": 4, "disagree": 0, "too_close_to_tell": 2}, "mean_difference": -0.11, "mean_absolute_difference_as_percent_of_the_mean_size": 7.5, "mean_absolute_difference_in_changes_between_members_as_percent_of_their_mean_size": 5.0}, "RPBE against r²SCAN": {"on_each_member's_sign": {"agree": 3, "disagree": 0, "too_close_to_tell": 1}, "on_each_pair's_order": {"agree": 4, "disagree": 0, "too_close_to_tell": 2}, "mean_difference": -0.0375, "mean_absolute_difference_as_percent_of_the_mean_size": 3.3, "mean_absolute_difference_in_changes_between_members_as_percent_of_their_mean_size": 3.5}}}]}